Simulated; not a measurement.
{"formula": "KY2NbO6", "space_group": "C2/m", "property": "Bader charges", "method": {"name": "r²SCAN, with Bader's analysis of the density", "program": "our DFT code", "known_error": "In our tests on over 100 crystals, our DFT code's and VASP's mean charges of an element differed by 0.01 e in the median, and by about 0.3 e at most, in perchlorates, where our DFT code's match a calculation with all the electrons."}, "notes": ["Sites are numbered by element in the order of the structure's list, and are given only where an element's atoms differ by 0.05 e or more.", "A Bader charge is not an oxidation state: in a salt it's usually smaller, and in an alloy it also counts how the atoms share the space.", "Our own script averages the atoms' charges, and gives any maximum of the density on a bond between two like atoms of a non-metal or metalloid to those atoms.", "The remaining notes are on the crystal's structure and ground state.", "In a wide-gap oxide of Ti, V, Nb, Ta, Mo or W, the gap in r²SCAN is typically 0 to 15% below the measured edge of absorption, by our tests."], "structure": {"cell": {"a": 12.255, "b": 5.558, "c": 8.496, "beta": 105.64}, "sites": [["K", "4i", 0.1156, 0, 0.4766], ["Y", "4i", 0.1273, 0, 0.9319], ["Y", "4i", 0.4135, 0, 0.8012], ["Nb", "4i", 0.3404, 0, 0.2972], ["O", "4g", 0, 0.2494, 0], ["O", "4i", 0.3296, 0, 0.5092], ["O", "8j", 0.0475, 0.2633, 0.7129], ["O", "8j", 0.2318, 0.2385, 0.1647]], "relaxed_in": "r²SCAN", "starting_structure": "a guess, made by putting other elements into another crystal's structure, and relaxing or resizing it with learned potentials"}, "values": {"mean_charges_e": {"K": 0.83, "Y": 2.26, "Nb": 2.72, "O": -1.34}, "charges_of_unlike_sites_e": {"O1": -1.42, "O2": -1.25, "O3": -1.31, "O4": -1.39}, "mean_basin_volumes_Å3": {"K": 16.8, "Y": 12.5, "Nb": 10.2, "O": 14.5}}, "ground_state": {"method": "r²SCAN", "program": "our DFT code", "energy_above_hull_meV_per_atom": 13, "magnetic_order": "none"}, "run_times": {"this_property": ["Our DFT code, r²SCAN single point with Bader charges (20 atoms, 162 k-points): 17 s on 16 vCPUs (Intel Xeon)."]}}